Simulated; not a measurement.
{"material": "Fddd Sc₂S₃(001) on Fd-3m ZnAl₂S₄(110)", "family": "junctions of semiconductors and insulators", "design": {"substrate": "ZnAl2S4", "film": "Sc2S3", "fit": 1}, "method": "One abrupt interface between two stoichiometric slabs in vacuum, at 0 K, with the film strained to the substrate. Indices are on the axes of each space group's standard setting. Each crystal was relaxed beforehand in r²SCAN+rVV10 in VASP. The learned potential PET-MAD ranked its faces and endings, and with D3 chose the arrangement, and but for magnetic metals and some other magnets set the film's thinning and inner displacements and each slab's far face, which DFT holds as they are. r²SCAN+rVV10 in our DFT code (PAW, 480 eV, dipole correction) relaxed up to 6 Å on each side of the interface, and the same atoms of each slab alone, for up to three pairs of endings. The values are those of the pair with the highest work of separation less the cost of its two cuts, which is the potential's less what the bare slabs gain in DFT. Band edges are those of the unstrained bulk crystals in HSE06, plus any spin–orbit shift from r²SCAN in VASP, lined up by the atoms' potentials in each slab's middle, and followed to the interface along any field there.", "check_against_measurements": {"summary": "The valence offsets were compared with published measurements on 103 pairs, whatever face was measured, and the conduction offsets on 40, many of them derived from measured gaps. They were 0.91 and 0.93 eV off (root mean square). Half of the valence offsets were within 0.38 eV, but 19 missed by over 1 eV, and the worst by 3.9 eV. Sorted afterwards, those with a face that is said to be made neutral by a partly filled plane, or with a warning of a field, did no better than predicting no change, and those with a gap of over 6 eV were about 1.2 eV off. The work and the dipole are unchecked. About a fifth of the library was added after this comparison: most of its magnets, ordered alloys and semimetals, every crystal of over 24 atoms, and those with Pr, Nd or a noble gas.", "properties": {"valence offset": {"bar": "missed, with a mean error in a change of 0.92 eV, against a bar of 0.35 and 1.76 for predicting no change", "least_change_taken_as_resolved": "0.95 eV"}, "conduction offset": {"bar": "missed, with a mean error in a change of 0.70 eV, against a bar of 0.35 and 1.42 for predicting no change", "least_change_taken_as_resolved": "0.95 eV"}}}, "known_limit": "Our DFT code often warns that a k-mesh, which is shifted off Γ, lacks the crystal's symmetry. For 107 bulk crystals with that warning, the HSE06 gaps were within 0.1 eV of VASP's. Its effect on the slabs is untested.", "warnings": ["Nothing tests how far the two crystals would react in time, or whether this interface could be grown. Other faces, endings or oxygen contents can give very different values."], "caution": "Some of these results are doubtful; see the notes after them.", "substrate": {"formula": "ZnAl2S4", "space_group": "Fd-3m", "lattice_lengths_A": [9.982, 9.982, 9.982], "face": "(110)", "cells_in_the_ending": 1, "outer_planes_before_relaxing": "AlS₂, Zn₂Al₂S₄ at 1.9 Å (the cut goes through a plane of Al₂S₄, and leaves it partly filled, with AlS₂)", "on_the_relaxed_bare_face": "each element's outermost atom lies at a depth of 0.0 Å for S, 0.8 Å for Al and 1.8 Å for Zn", "hse06_gap_eV": 3.41, "r2scan_rvv10_gap_without_spin_orbit_coupling_eV": 2.87, "spin_orbit_coupling_included": true, "bare_ionisation_energy_eV": 7.51, "bare_electron_affinity_eV": 4.1}, "film": {"formula": "Sc2S3", "space_group": "Fddd", "lattice_lengths_A": [7.385, 10.382, 22.053], "face": "(001)", "cells_in_the_ending": 1, "outer_planes_before_relaxing": "ScS₂, Sc₂S₂ at 1.8 Å", "on_the_relaxed_bare_face": "each element's outermost atom lies at a depth of 0.0 Å for S and 0.3 Å for Sc", "note": "The lattice lengths are the unstrained crystal's, and the bare levels the strained film's.", "hse06_gap_eV": 1.93, "r2scan_rvv10_gap_without_spin_orbit_coupling_eV": 1.31, "spin_orbit_coupling_included": false, "bare_ionisation_energy_eV": 5.83, "bare_electron_affinity_eV": 3.9}, "fit": "2 cells of Sc₂S₃(001) on 1 of ZnAl₂S₄(110), with [100] along [1-10], in 70.5 Å² and 164 atoms; the film is strained by −3.9% and −4.4% in the plane and +2.3% along its normal", "values": {"valence_offset_eV": 0.94, "conduction_offset_eV": -0.54, "work_of_separation_J_per_m2": 0.83, "shortest_distance_across_A": 2.39, "interface_dipole_eV": -0.74, "alignment": "straddling (type I), with the lower conduction edge in Sc₂S₃ and the higher valence edge in Sc₂S₃"}, "standard_errors": {}, "definitions": {"valence_offset_eV": "The film's valence edge less the substrate's.", "conduction_offset_eV": "The film's conduction edge less the substrate's.", "work_of_separation_J_per_m2": "The energy to part the interface into two relaxed slabs, with the film still strained.", "shortest_distance_across_A": "The shortest distance between an atom of the substrate and one of the film.", "interface_dipole_eV": "How far joining raises the film's levels against the substrate's, from where a common vacuum level puts them."}, "search": ["the learned potential PET-MAD, with D3's dispersion, relaxed 32 placings, and has a work of separation of 0.88 J/m² for this one", "ZnAl₂S₄ ends, before relaxing and in one cell of its face, in AlS₂, Zn₂Al₂S₄ at 1.9 Å (the cut goes through a plane of Al₂S₄, and leaves it partly filled, with AlS₂)", "Sc₂S₃ ends, before relaxing and in one cell of its face, in ScS₂, Sc₂S₂ at 1.8 Å"], "other_endings": [], "bonding": "shortest distance across 2.39 Å (S–Al, the film's atom first); contacts within 1.17 times their covalent radii and 0.7 Å of both atoms' shortest: S–Al 2.8 per nm² at 2.39–2.42 Å, Sc–S 2.8 per nm² at 2.48–2.64 Å", "structure": {"cell_A": [[7.058, 0.0, 0.0], [0.0, 9.982, 0.0], [0.0, 0.0, 57.6]], "symbols": "S Al S Zn Zn Al Al S S S S S S Al Al S S Zn Zn Al Al S S S S S S Al Al S S Zn Zn Al Al S S S S S S Al Al S S Zn Zn Al Al S S S S S S Al Al S S Zn Zn Al Al S S S S S S Al Al S S Zn Zn Al Al S S S S S Al S Sc S S Sc S S Sc S S Sc Sc S S Sc S S Sc S S Sc Sc S S Sc S S Sc S S Sc Sc S S Sc S S Sc S S Sc Sc S S Sc S S Sc S S Sc Sc S S Sc S S Sc S S Sc Sc S S Sc S S Sc S S Sc Sc S S Sc S S Sc S S Sc", "substrate_atoms": 84, "positions_from_the_learned_potential_A": [[7.06, 0.9, 6.79], [7.05, 8.89, 7.58], [7.05, 6.54, 7.28], [7.06, 2.34, 8.61], [3.53, 9.71, 9.44], [5.54, 6.06, 9.08], [1.51, 6.06, 9.08], [1.7, 8.53, 9.06], [1.84, 3.85, 8.78], [5.36, 8.53, 9.06], [5.21, 3.85, 8.78], [7.06, 6.34, 10.79], [3.53, 6.12, 10.42], [3.53, 3.75, 10.4], [7.06, 8.76, 10.83], [7.06, 1.15, 10.79], [3.53, 1.41, 10.83], [3.53, 7.4, 12.41], [7.06, 4.83, 12.59], [1.75, 1.3, 12.46], [5.31, 1.3, 12.46], [5.12, 3.66, 12.42], [5.38, 8.84, 12.5], [1.93, 3.66, 12.42], [1.67, 8.83, 12.5], [3.53, 1.34, 14.09], [7.06, 1.16, 14.09], [0.0, 8.73, 14.22], [3.53, 3.74, 14.22], [3.53, 6.15, 14.35], [7.06, 6.33, 14.35], [7.06, 2.5, 15.99], [3.53, 0.0, 15.99], [5.29, 6.24, 15.99], [1.76, 6.24, 15.99], [1.63, 8.64, 15.99], [1.89, 3.84, 15.99], [5.42, 8.64, 15.99], [5.16, 3.84, 15.99], [0.0, 6.33, 17.62], [3.53, 6.15, 17.62], [3.53, 3.74, 17.75], [0.0, 8.73, 17.75], [7.06, 1.16, 17.88], [3.53, 1.34, 17.88], [3.53, 7.49, 19.51], [0.0, 4.99, 19.51], [1.76, 1.25, 19.51], [5.29, 1.25, 19.51], [5.16, 3.65, 19.51], [5.42, 8.83, 19.51], [1.89, 3.65, 19.51], [1.63, 8.83, 19.51], [3.53, 1.34, 21.15], [0.0, 1.16, 21.15], [0.0, 8.73, 21.28], [3.53, 3.74, 21.28], [3.53, 6.15, 21.41], [0.0, 6.33, 21.41], [0.0, 2.48, 23.04], [3.53, 9.83, 22.91], [5.29, 6.26, 23.04], [1.77, 6.26, 23.04], [1.59, 8.64, 23.07], [1.88, 3.85, 23.04], [5.46, 8.64, 23.07], [5.18, 3.85, 23.04], [7.05, 6.34, 24.7], [3.53, 6.17, 24.69], [3.53, 3.8, 24.79], [0.0, 8.75, 24.99], [0.01, 1.18, 24.99], [3.54, 1.37, 24.69], [3.54, 7.6, 26.61], [7.05, 4.6, 26.08], [1.97, 1.13, 26.34], [5.1, 1.11, 26.35], [5.17, 3.5, 26.59], [5.45, 8.9, 26.67], [1.9, 3.56, 26.57], [1.63, 8.89, 26.65], [3.49, 1.36, 28.17], [3.54, 3.8, 28.42], [3.64, 6.07, 28.34], [3.59, 3.65, 50.53], [3.6, 6.06, 50.81], [3.59, 1.25, 50.81], [1.83, 6.15, 48.98], [1.8, 3.64, 48.87], [5.38, 3.66, 48.86], [5.36, 6.15, 48.98], [3.61, 1.15, 47.09], [3.58, 6.16, 47.09], [3.59, 3.65, 46.98], [1.83, 6.15, 45.19], [5.34, 3.67, 45.14], [1.85, 3.64, 45.14], [0.06, 3.65, 43.32], [3.58, 6.15, 43.3], [3.62, 1.16, 43.3], [3.59, 3.65, 43.27], [1.8, 3.64, 41.46], [5.38, 3.67, 41.46], [1.83, 6.15, 41.4], [0.07, 3.66, 39.55], [3.62, 1.18, 39.5], [3.57, 6.13, 39.5], [1.83, 1.16, 37.68], [5.39, 3.65, 37.66], [1.81, 3.65, 37.66], [5.36, 1.16, 37.63], [3.61, 6.13, 35.82], [3.57, 1.18, 35.82], [0.07, 3.65, 35.76], [1.81, 1.15, 33.94], [1.78, 3.67, 33.84], [5.39, 3.63, 33.84], [3.58, 3.66, 32.06], [3.64, 1.17, 32.12], [3.56, 6.14, 32.12], [0.04, 3.66, 31.94], [5.28, 3.68, 30.12], [1.86, 3.59, 30.12], [5.2, 6.26, 30.25], [0.07, 8.64, 50.53], [0.07, 1.06, 50.81], [0.06, 6.24, 50.81], [5.36, 1.16, 48.98], [5.33, 8.63, 48.87], [1.85, 8.65, 48.86], [1.83, 1.16, 48.98], [0.08, 6.14, 47.09], [0.05, 1.17, 47.09], [0.06, 8.64, 46.98], [5.36, 1.16, 45.19], [1.81, 8.66, 45.14], [5.38, 8.63, 45.14], [3.59, 8.64, 43.32], [0.05, 1.16, 43.3], [0.09, 6.15, 43.3], [0.06, 8.64, 43.27], [5.33, 8.63, 41.46], [1.86, 8.66, 41.46], [5.36, 1.16, 41.4], [3.6, 8.65, 39.55], [0.09, 6.17, 39.5], [0.04, 1.14, 39.5], [5.36, 6.15, 37.68], [1.86, 8.64, 37.66], [5.34, 8.64, 37.66], [1.83, 6.15, 37.63], [0.09, 1.14, 35.82], [0.05, 6.17, 35.82], [3.6, 8.64, 35.76], [5.38, 6.16, 33.93], [5.37, 8.65, 33.91], [1.82, 8.64, 33.91], [0.06, 8.64, 31.99], [0.03, 6.14, 32.0], [0.12, 1.17, 31.99], [3.6, 8.64, 32.06], [1.84, 8.63, 30.26], [5.35, 8.68, 30.26], [2.0, 1.05, 30.31]], "relaxed_positions_A": [[7.06, 0.9, 6.79], [7.05, 8.89, 7.58], [7.05, 6.54, 7.28], [7.06, 2.34, 8.61], [3.53, 9.71, 9.44], [5.54, 6.06, 9.08], [1.51, 6.06, 9.08], [1.7, 8.53, 9.06], [1.84, 3.85, 8.78], [5.36, 8.53, 9.06], [5.21, 3.85, 8.78], [7.06, 6.34, 10.79], [3.53, 6.12, 10.42], [3.53, 3.75, 10.4], [7.06, 8.76, 10.83], [7.06, 1.15, 10.79], [3.53, 1.41, 10.83], [3.53, 7.4, 12.41], [7.06, 4.83, 12.59], [1.75, 1.3, 12.46], [5.31, 1.3, 12.46], [5.12, 3.66, 12.42], [5.38, 8.84, 12.5], [1.93, 3.66, 12.42], [1.67, 8.83, 12.5], [3.53, 1.34, 14.09], [7.06, 1.16, 14.09], [0.0, 8.73, 14.22], [3.53, 3.74, 14.22], [3.53, 6.15, 14.35], [7.06, 6.33, 14.35], [7.06, 2.5, 15.99], [3.53, 0.0, 15.99], [5.29, 6.24, 15.99], [1.76, 6.24, 15.99], [1.63, 8.64, 15.99], [1.89, 3.84, 15.99], [5.42, 8.64, 15.99], [5.16, 3.84, 15.99], [0.0, 6.33, 17.62], [3.53, 6.15, 17.62], [3.53, 3.74, 17.75], [0.0, 8.73, 17.75], [7.06, 1.16, 17.88], [3.53, 1.34, 17.88], [3.53, 7.49, 19.51], [0.0, 4.99, 19.51], [1.76, 1.25, 19.51], [5.29, 1.25, 19.51], [5.16, 3.65, 19.51], [5.42, 8.83, 19.51], [1.89, 3.65, 19.51], [1.63, 8.83, 19.51], [3.53, 1.34, 21.15], [0.0, 1.16, 21.15], [0.0, 8.73, 21.28], [3.53, 3.74, 21.28], [3.53, 6.15, 21.41], [0.0, 6.33, 21.41], [0.0, 2.49, 23.04], [3.53, 9.84, 22.92], [5.28, 6.26, 23.05], [1.77, 6.26, 23.05], [1.6, 8.64, 23.06], [1.89, 3.85, 23.04], [5.46, 8.64, 23.07], [5.17, 3.85, 23.04], [7.05, 6.34, 24.7], [3.53, 6.17, 24.69], [3.53, 3.79, 24.81], [0.01, 8.75, 24.99], [0.01, 1.18, 24.99], [3.54, 1.37, 24.7], [3.54, 7.59, 26.63], [7.05, 4.59, 26.09], [1.97, 1.14, 26.35], [5.1, 1.11, 26.35], [5.17, 3.5, 26.59], [5.45, 8.9, 26.67], [1.9, 3.56, 26.58], [1.63, 8.89, 26.65], [3.49, 1.36, 28.18], [3.55, 3.79, 28.45], [3.63, 6.06, 28.35], [3.59, 3.65, 50.57], [3.6, 6.06, 50.84], [3.58, 1.25, 50.84], [1.82, 6.15, 49.02], [1.8, 3.65, 48.9], [5.38, 3.66, 48.9], [5.36, 6.15, 49.02], [3.6, 1.15, 47.13], [3.58, 6.16, 47.13], [3.59, 3.65, 47.02], [1.83, 6.15, 45.23], [5.34, 3.67, 45.18], [1.85, 3.64, 45.18], [0.06, 3.65, 43.36], [3.57, 6.15, 43.33], [3.62, 1.16, 43.34], [3.59, 3.65, 43.31], [1.8, 3.64, 41.5], [5.38, 3.67, 41.5], [1.83, 6.15, 41.44], [0.06, 3.66, 39.59], [3.61, 1.18, 39.54], [3.57, 6.13, 39.53], [1.83, 1.16, 37.72], [5.38, 3.65, 37.69], [1.81, 3.65, 37.69], [5.36, 1.16, 37.67], [3.61, 6.13, 35.85], [3.57, 1.18, 35.85], [0.07, 3.65, 35.8], [1.81, 1.15, 33.98], [1.78, 3.67, 33.86], [5.39, 3.63, 33.86], [3.58, 3.66, 32.09], [3.64, 1.18, 32.13], [3.56, 6.14, 32.13], [0.05, 3.66, 31.97], [5.29, 3.69, 30.13], [1.85, 3.59, 30.13], [5.2, 6.26, 30.27], [0.06, 8.65, 50.57], [0.07, 1.07, 50.84], [0.05, 6.24, 50.84], [5.35, 1.16, 49.02], [5.33, 8.64, 48.9], [1.85, 8.65, 48.9], [1.83, 1.16, 49.02], [0.08, 6.14, 47.13], [0.05, 1.17, 47.13], [0.06, 8.64, 47.02], [5.36, 1.16, 45.23], [1.81, 8.66, 45.18], [5.38, 8.63, 45.18], [3.59, 8.64, 43.36], [0.04, 1.16, 43.33], [0.09, 6.15, 43.34], [0.06, 8.64, 43.31], [5.33, 8.63, 41.5], [1.85, 8.66, 41.5], [5.36, 1.16, 41.44], [3.59, 8.65, 39.59], [0.09, 6.17, 39.54], [0.04, 1.14, 39.53], [5.36, 6.15, 37.72], [1.85, 8.64, 37.69], [5.34, 8.65, 37.69], [1.83, 6.15, 37.67], [0.08, 1.14, 35.85], [0.04, 6.17, 35.85], [3.59, 8.65, 35.8], [5.37, 6.16, 33.97], [5.36, 8.66, 33.93], [1.83, 8.64, 33.93], [0.07, 8.64, 32.02], [0.02, 6.14, 32.02], [0.12, 1.17, 32.02], [3.6, 8.64, 32.08], [1.84, 8.65, 30.27], [5.36, 8.67, 30.27], [1.99, 1.05, 30.33]], "largest_force_eV_per_A": 0.066}, "notes_on_the_results": {"warnings": ["ZnAl₂S₄'s bare levels, and so the dipole, are those of its partly filled plane, and may be far from a real surface's. So may the line-up, where the crystals hardly bond.", "In the slab of Sc₂S₃, the elements' potentials have shifted from the bulk's by amounts that differ by 0.29 eV, and their mean places its edges."]}, "run_times": ["structure search with the learned potential PET-MAD and D3 (164 atoms): 518 s on 16 vCPUs (AMD EPYC).", "r²SCAN+rVV10 potentials and edges of a bulk crystal in our DFT code, 2 runs (14 to 20 atoms): 6 to 11 s each on 16 vCPUs (AMD EPYC, Intel Xeon).", "HSE06 band edges of a bulk crystal in our DFT code (14 atoms): 12 s on 16 vCPUs (AMD EPYC).", "HSE06 band edges of a bulk crystal in our DFT code (20 atoms): 10 s on 60 vCPUs (AMD EPYC).", "r²SCAN+rVV10 relaxation of a slab in our DFT code, 3 runs (80 to 164 atoms): 80 to 307 s each on 16 vCPUs (Intel Xeon).", "r²SCAN+rVV10 single point of a slab in our DFT code, 3 runs (80 to 164 atoms): 44 to 195 s each on 16 vCPUs (Intel Xeon)."]}